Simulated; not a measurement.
{"subject": "Diffusion of Sn along the coincidence interface of Cu(111) with N-terminated TiN(111)", "series": ["Solutes and the host's own atoms diffusing along the coincidence interface of Cu(111) with N-terminated TiN(111), in which the moving element changes", "Diffusion of Sn along interfaces of Cu (fcc), in which the liner or cap changes"], "method": "Plane-wave PAW r²SCAN, at a cutoff of 510 eV, with no spin–orbit coupling, zero-point energy, tunnelling or entropy. The periodic cell has 147 sites and one defect, 8.8 Å from its images. Its size is fixed, as are the atoms at its second interface, 14.0 Å away through the Cu and 8.9 Å on the other side. The perfect crystal's cell has 108 sites, and meshes that are about as dense. A learned potential proposed the defect's forms and the hops between them, some of several atoms at once, from 4.5 Å into the Cu, where heights are negative, to 1.0 Å beyond the interface. The guest wasn't tried on the sites of the TiN or inside that, where it may lie lower. An optimiser of ours then relaxed on r²SCAN's forces the forms that might be lowest, and the forms and saddles of the lowest routes, aiming at 0.03 eV/Å, on 6 k-points and with a Gaussian smearing of 0.25 eV. Those runs had no spin. Hops in which atoms pass from site to site in a ring round the cell were left out. Each relaxed hop was traced from end to end, in steps that move no atom by more than about 1 Å, so a short one may have no points but its ends and its top. No frequencies were calculated. Each energy is a single point on 36 k-points, with a search for lower electronic states, extrapolated from a smearing of 0.15 eV. There the program solves a few k-points and interpolates to the rest, and the search's trials take a coarser mesh. The other methods are such single points on r²SCAN's deciding structures, on 36 k-points, scaled to their own volume of Cu: PBEsol (480 eV, lengths × 0.9964) and RPBE (480 eV, lengths × 1.0269). Lengths, charges and moments are r²SCAN's. A route is a chain of hops that carries Sn on without end, at least partly along the named direction, and its migration barrier is its highest point over that defect's lowest form. A guest and its vacancy or extra atom travel together, within about half the cell's width, so routes on which they part are left out. Each activation energy counts from the lowest state in its own cell, so where the interface binds the mover it can have a higher one than the crystal and still carry more. An activation energy adds the cost of forming that defect from the lowest state of Sn in the same cell, with the host's atoms taken from or given to the perfect crystal.", "known_errors": "In random cases without a gap, a second search, twice as hard and on another potential, changed the easiest direction's value by 0.03 eV on average (2% of the mean value), and by over 0.1 eV in 4 of 32, and the other direction's by 0.02 eV on average (1% of the mean value), and by over 0.1 eV in 3 of 32. In tests, mostly of metals' grain boundaries, a new search in a cell of about twice the area changed the easiest direction's value by 0.15 eV on average (8% of the mean value), and by over 0.1 eV in 7 of 12, and the other direction's by 0.13 eV on average (6% of the mean value), and by over 0.1 eV in 3 of 11. One ordered boundary or interface at 0 K isn't a real one, which is more disordered and has many routes.", "lab_check": "This sort missed its lab check, of activation energies along wires' interfaces. Differences between liners or caps were off by 0.39 eV, or 128% of their measured size. Real liners and caps are often amorphous, and ours are crystals.", "clean_interface": {"method": "r²SCAN", "surface_cells_of_wire_and_partner": [4, 3], "angle_between_their_shortest_lattice_vectors_deg": 30.0, "wire_strain_percent": 0, "partner_principal_strains_percent": [-2.4, -2.4], "wire_thickness_A": 14.0, "partner_thickness_A": 8.9, "wire_atoms_in_a_full_layer": 12, "wire_atoms_added_at_the_interface": 0, "wires_outer_layers": [{"atoms": 12, "spacing_from_the_partners_first_layer_A": 1.69}], "pairs_across_the_interface": {"Cu-N": {"shortest_A": 1.9, "within_2.44_A": {"pairs_per_nm2": 31.6, "mean_A": 2.13}}, "Cu-Ti": {"shortest_A": 2.81, "within_3.5_A": {"pairs_per_nm2": 27.1, "mean_A": 3.06}}}, "work_of_separation_J_m2": 2.07, "work_of_parting_one_layer_within_the_wire_J_m2": 3.47, "found_by": "learned potentials' searches over translations and the number of the wire's atoms, with the lowest forms relaxed in r²SCAN. The orientation and termination were chosen, and the interface was kept sharp."}, "in_the_perfect_crystal": [{"defect": "Sn on a site", "searched": {"PET-MAD": {"starts": 5, "forms": 1}, "r²SCAN": {"forms": 1}}, "forms": [{"form": "A", "Sn": {"neighbours_A": {"Cu": [2.61, 2.61, 2.61, 2.61, 2.62, 2.62, 2.62, 2.62, 2.62, 2.62, 2.62, 2.62]}, "next_atom_beyond_those_A": 3.59, "Voronoi_volume_A3": 12.7, "from_the_nearest_Cu_site_A": 0.0, "Bader_charge_e": 0.35}, "over_the_lowest_form_eV": {"r²SCAN": 0.0}}], "lowest_form_over_the_lowest_state_of_Sn_here_eV": {"r²SCAN": 0.0, "PBEsol": 0.0, "RPBE": 0.0}}, {"defect": "Sn in place of Cu, with one Cu vacancy", "searched": {"PET-MAD": {"starts": 20, "forms": 6, "paths": 10}, "r²SCAN": {"forms": 2, "paths": 2, "further_tops_looked_at": 1}}, "forms": [{"form": "A", "Sn": {"neighbours_A": {"Cu": [2.56, 2.56, 2.56, 2.56, 2.61, 2.61, 2.68, 2.68, 2.68, 2.68, 2.74]}, "next_atom_beyond_those_A": 3.41, "Voronoi_volume_A3": 14.0, "from_the_nearest_Cu_site_A": 0.2, "Bader_charge_e": 0.36}, "emptiest_Cu_site_before_it_was_emptied": {"neighbours_A": {"Cu": [2.53, 2.53, 2.53, 2.53, 2.53, 2.53, 2.53, 2.53, 2.53, 2.53, 2.53, 2.53]}, "next_atom_beyond_those_A": 3.58, "Voronoi_volume_A3": 11.4}, "nearest_atom_to_that_site_now_A": 2.33, "Sn_to_that_A": 2.33, "over_the_lowest_form_eV": {"r²SCAN": 0.0}}, {"form": "B", "Sn": {"neighbours_A": {"Cu": [2.61, 2.61, 2.61, 2.61, 2.61, 2.62, 2.62, 2.62, 2.63, 2.63, 2.63, 2.63]}, "next_atom_beyond_those_A": 3.57, "Voronoi_volume_A3": 12.7, "from_the_nearest_Cu_site_A": 0.02, "Bader_charge_e": 0.35}, "emptiest_Cu_site_before_it_was_emptied": {"neighbours_A": {"Cu": [2.53, 2.53, 2.53, 2.53, 2.53, 2.53, 2.53, 2.53, 2.53, 2.53, 2.53, 2.53]}, "next_atom_beyond_those_A": 3.58, "Voronoi_volume_A3": 11.4}, "nearest_atom_to_that_site_now_A": 2.43, "Sn_to_that_A": 4.36, "over_the_lowest_form_eV": {"r²SCAN": 0.33}}], "lowest_form_over_the_lowest_state_of_Sn_here_eV": {"r²SCAN": 0.82, "PBEsol": 0.91, "RPBE": 0.72}, "main_hops": [{"hop": 1, "between_forms": ["A", "A"], "atoms_that_move_A": [["Sn", 2.13]], "Sn_at_the_top": {"neighbours_A": {"Cu": [2.45, 2.45, 2.45, 2.45, 2.79, 2.79, 2.79, 2.79]}, "next_atom_beyond_those_A": 3.32, "Voronoi_volume_A3": 15.6, "Bader_charge_e": 0.43}, "top_over_its_two_ends_eV": {"r²SCAN": [0.51, 0.51]}, "top_over_the_lowest_form_eV": {"r²SCAN": 0.51}}, {"hop": 2, "between_forms": ["A", "B"], "atoms_that_move_A": [["Cu", 2.42]], "Cu_at_the_top": {"neighbours_A": {"Cu": [2.33, 2.34, 2.35, 2.35]}, "next_atom_beyond_those_A": 2.73, "Voronoi_volume_A3": 14.5, "Bader_charge_e": 0.07}, "top_over_its_two_ends_eV": {"r²SCAN": [0.86, 0.52]}, "top_over_the_lowest_form_eV": {"r²SCAN": 0.86}}], "lowest_route_in_any_direction": {"hops_in_a_repeat": 7, "repeat_A": 2.53, "highest_hop": 2, "migration_barrier_eV": {"r²SCAN": 0.86, "PBEsol": 0.86, "RPBE": 0.73}}}, {"defect": "Sn as an interstitial, or on a site beside an interstitial Cu atom", "not_calculated": "The learned potential put this defect's forms, and any routes that it found, over 1 eV above another's."}], "at_the_interface": [{"defect": "Sn on a site", "searched": {"PET-MAD": {"starts": 20, "forms": 4}, "r²SCAN": {"forms": 2}}, "forms": [{"form": "A", "Sn": {"height_A": -2.85, "neighbours_A": {"Cu": [2.6, 2.6, 2.6, 2.61, 2.61, 2.61, 2.61, 2.61, 2.61, 2.64, 2.65, 2.65]}, "next_atom_beyond_those_A": 3.48, "Voronoi_volume_A3": 12.7, "from_the_nearest_Cu_site_A": 0.01, "Bader_charge_e": 0.37}, "over_the_lowest_form_eV": {"r²SCAN": 0.0}}, {"form": "B", "Sn": {"height_A": -2.92, "neighbours_A": {"Cu": [2.54, 2.58, 2.58, 2.59, 2.6, 2.61, 2.61, 2.61, 2.63, 2.63, 2.64, 2.65]}, "next_atom_beyond_those_A": 3.56, "Voronoi_volume_A3": 12.5, "from_the_nearest_Cu_site_A": 0.02, "Bader_charge_e": 0.38}, "over_the_lowest_form_eV": {"r²SCAN": 0.04}}], "lowest_form_over_the_lowest_state_of_Sn_here_eV": {"r²SCAN": 0.12, "PBEsol": 0.0, "RPBE": 0.14}}, {"defect": "Sn in place of Cu, with one Cu vacancy", "searched": {"PET-MAD": {"starts": 96, "forms": 61, "paths": 124}, "r²SCAN": {"forms": 11, "paths": 11}}, "forms": [{"form": "A", "Sn": {"height_A": -2.72, "neighbours_A": {"Cu": [2.55, 2.56, 2.56, 2.57, 2.6, 2.61, 2.65, 2.66, 2.71, 2.71, 2.74]}, "next_atom_beyond_those_A": 3.32, "Voronoi_volume_A3": 13.9, "from_the_nearest_Cu_site_A": 0.18, "Bader_charge_e": 0.37}, "emptiest_Cu_site_before_it_was_emptied": {"height_A": -0.81, "neighbours_A": {"N": [2.17, 2.18]}, "next_atom_beyond_those_A": 2.51, "Voronoi_volume_A3": 10.9}, "nearest_atom_to_that_site_now_A": 2.19, "Sn_to_that_A": 2.34, "over_the_lowest_form_eV": {"r²SCAN": 0.0}}, {"form": "B", "Sn": {"height_A": -2.79, "neighbours_A": {"Cu": [2.51, 2.55, 2.55, 2.58, 2.6, 2.62, 2.65, 2.66, 2.66, 2.68, 2.7]}, "next_atom_beyond_those_A": 3.38, "Voronoi_volume_A3": 13.7, "from_the_nearest_Cu_site_A": 0.15, "Bader_charge_e": 0.38}, "emptiest_Cu_site_before_it_was_emptied": {"height_A": -0.81, "neighbours_A": {"N": [2.17, 2.18]}, "next_atom_beyond_those_A": 2.51, "Voronoi_volume_A3": 10.9}, "nearest_atom_to_that_site_now_A": 2.2, "Sn_to_that_A": 2.41, "over_the_lowest_form_eV": {"r²SCAN": 0.08}}, {"form": "C", "Sn": {"height_A": -0.87, "neighbours_A": {"N": [2.14, 2.34], "Cu": [2.54, 2.55, 2.58, 2.62, 2.64, 2.68, 2.71, 2.77]}, "next_atom_beyond_those_A": 3.03, "Voronoi_volume_A3": 12.9, "from_the_nearest_Cu_site_A": 0.2, "Bader_charge_e": 1.0}, "emptiest_Cu_site_before_it_was_emptied": {"height_A": -0.81, "neighbours_A": {"N": [2.17, 2.18]}, "next_atom_beyond_those_A": 2.51, "Voronoi_volume_A3": 10.9}, "nearest_atom_to_that_site_now_A": 2.2, "Sn_to_that_A": 2.35, "over_the_lowest_form_eV": {"r²SCAN": 0.53}}, {"form": "D", "Sn": {"height_A": -0.86, "neighbours_A": {"N": [2.17, 2.29], "Cu": [2.51, 2.56, 2.57, 2.6, 2.7, 2.7, 2.73, 2.74]}, "next_atom_beyond_those_A": 2.97, "Voronoi_volume_A3": 12.9, "from_the_nearest_Cu_site_A": 0.16, "Bader_charge_e": 1.01}, "emptiest_Cu_site_before_it_was_emptied": {"height_A": -0.81, "neighbours_A": {"N": [2.17, 2.18]}, "next_atom_beyond_those_A": 2.51, "Voronoi_volume_A3": 10.9}, "nearest_atom_to_that_site_now_A": 2.2, "Sn_to_that_A": 2.37, "over_the_lowest_form_eV": {"r²SCAN": 0.55}}], "lowest_form_over_the_lowest_state_of_Sn_here_eV": {"r²SCAN": 0.0, "PBEsol": 0.06, "RPBE": 0.0}, "main_hops": [{"hop": 1, "between_forms": ["D", "C"], "atoms_that_move_A": [["Sn", 2.2]], "Sn_at_the_top": {"height_A": -1.04, "neighbours_A": {"N": [2.04], "Cu": [2.39, 2.46, 2.54, 2.73, 2.75]}, "next_atom_beyond_those_A": 3.18, "Voronoi_volume_A3": 14.9, "Bader_charge_e": 0.87}, "top_over_its_two_ends_eV": {"r²SCAN": [0.3, 0.32]}, "top_over_the_lowest_form_eV": {"r²SCAN": 0.85}}, {"hop": 2, "between_forms": ["one that isn't listed", "one that isn't listed"], "atoms_that_move_A": [["Cu", 2.31]], "Cu_at_the_top": {"height_A": -0.95, "neighbours_A": {"N": [1.9]}, "next_atom_beyond_those_A": 2.31, "Voronoi_volume_A3": 13.6, "Bader_charge_e": 0.29}, "top_over_the_lowest_form_eV": {"r²SCAN": 1.05}}, {"hop": 3, "between_forms": ["D", "C"], "atoms_that_move_A": [["Cu", 2.78]], "Cu_at_the_top": {"height_A": -0.93, "neighbours_A": {"N": [1.94], "Cu": [2.27, 2.39, 2.62, 2.64], "Sn": [2.47]}, "next_atom_beyond_those_A": 2.9, "Voronoi_volume_A3": 13.8, "Bader_charge_e": 0.26}, "top_over_its_two_ends_eV": {"r²SCAN": [0.59, 0.61]}, "top_over_the_lowest_form_eV": {"r²SCAN": 1.14}}], "lowest_route_along_[-101]": {"hops_in_a_repeat": 16, "repeat_A": {"[-101]": 2.53, "[1-21]": 4.38}, "highest_hop": 3, "migration_barrier_eV": {"r²SCAN": 1.14, "PBEsol": 1.19, "RPBE": 0.76}}, "lowest_route_along_[1-21]": {"hops_in_a_repeat": 16, "repeat_A": {"[-101]": 2.53, "[1-21]": 4.38}, "highest_hop": 3, "migration_barrier_eV": {"r²SCAN": 1.14, "PBEsol": 1.19, "RPBE": 0.76}}}, {"defect": "Sn as an interstitial, or on a site beside an interstitial Cu atom", "not_calculated": "The learned potential put this defect's forms, and any routes that it found, over 1 eV above another's."}], "result": {"in the perfect crystal": {"carried_in_r²SCAN_by": "Sn in place of Cu, with one Cu vacancy", "activation_energy_eV": {"r²SCAN": 1.68, "PBEsol": 1.78, "RPBE": 1.46}}, "along [-101]": {"carried_in_r²SCAN_by": "Sn in place of Cu, with one Cu vacancy", "activation_energy_eV": {"r²SCAN": 1.14, "PBEsol": 1.25, "RPBE": 0.76}}, "along [1-21]": {"carried_in_r²SCAN_by": "Sn in place of Cu, with one Cu vacancy", "activation_energy_eV": {"r²SCAN": 1.14, "PBEsol": 1.25, "RPBE": 0.76}}, "segregation_energy_eV_negative_if_bound": {"r²SCAN": -0.05, "PBEsol": 0.02, "RPBE": -0.16}, "easiest_top_over_the_lowest_state_in_the_perfect_crystal_eV": {"r²SCAN": 1.09, "PBEsol": 1.26, "RPBE": 0.6}, "easiest_direction_less_the_perfect_crystal_eV": {"r²SCAN": -0.54, "PBEsol": -0.53, "RPBE": -0.7}, "agreement": "The methods agree on the sign. In r²SCAN, PBEsol and RPBE the activation energy is lower along the interface. They span 0.17 eV, or 24% of the largest.", "with_the_segregation_energy_counted": {"about": "That difference plus the segregation energy is the change in the activation energy of the flux of Sn, while it's dilute and in equilibrium with the perfect crystal. A strongly bound one soon fills its sites, and then gains less.", "easiest_direction_less_the_perfect_crystal_eV": {"r²SCAN": -0.58, "PBEsol": -0.51, "RPBE": -0.85}, "agreement": "The methods agree on the sign. In r²SCAN, PBEsol and RPBE that flux has a lower activation energy along the interface. They span 0.34 eV, or 40% of the largest."}, "log10_rates": {"about": "The common logarithm of (kT/h) exp(−E/kT), per second, with that activation energy as E. The prefactor is assumed, and entropies and correlation are left out, so it may be off by a few powers of ten.", "at_100_C": {"easiest direction": {"r²SCAN": -2.5, "PBEsol": -4.0, "RPBE": 2.6, "spread": 6.6}, "perfect crystal": {"r²SCAN": -9.8, "PBEsol": -11.2, "RPBE": -6.8, "spread": 4.4}}, "at_400_C": {"easiest direction": {"r²SCAN": 4.6, "PBEsol": 3.8, "RPBE": 7.5, "spread": 3.7}, "perfect crystal": {"r²SCAN": 0.6, "PBEsol": -0.2, "RPBE": 2.2, "spread": 2.4}}}}, "structures": {"of": "Sn in place of Cu, with one Cu vacancy, at the interface, relaxed in r²SCAN", "cell_A": [[7.5849, 4.3791, 0.0], [-7.5849, 4.3791, 0.0], [0.0, 0.0, 22.9093]], "interface_at_z_A": 11.45, "symbols": "Ti Ti Ti N N N Ti Ti Ti N N N Ti Ti Ti N N N Cu Cu Cu Cu Cu Cu Cu Cu Cu Cu Cu Cu N N N Ti Ti Ti N N N Ti Ti Ti N N N N N N Ti Ti Ti N N N Ti Ti Ti N N N N N N Ti Ti Ti N N N Ti Ti Ti N N N Cu Cu Cu Cu Cu Cu Cu Cu Cu Cu Cu Cu Cu Cu Cu Cu Cu Cu Cu Cu Cu Cu Cu Cu Cu Cu Cu Cu Cu Cu Cu Cu Cu Cu Cu Cu Cu Cu Cu Cu Cu Cu Cu Cu Cu Cu Cu Cu Cu Cu Cu Cu Cu Cu Cu Cu Cu Cu Cu Cu Cu Cu Cu Cu Cu Cu Cu Cu Cu Cu Sn", "lowest_form_A": [[1.69, 2.92, 18.44], [1.68, 0.01, 18.44], [4.21, 1.46, 18.44], [-0.0, 2.92, 19.38], [5.05, 0.01, 19.52], [2.52, 1.47, 19.52], [-0.84, 7.3, 18.44], [-0.85, 4.39, 18.44], [1.68, 5.84, 18.44], [-2.53, 7.3, 19.38], [2.52, 4.38, 19.52], [-0.0, 5.84, 19.52], [4.22, 7.3, 18.44], [4.21, 4.39, 18.44], [6.73, 5.84, 18.44], [2.52, 7.3, 19.38], [7.58, 4.38, 19.52], [5.05, 5.84, 19.52], [-0.0, 2.92, 21.28], [1.27, 0.71, 21.13], [3.8, 0.76, 21.13], [2.5, 2.93, 21.13], [-2.53, 7.3, 21.28], [-1.26, 5.09, 21.13], [1.27, 5.14, 21.13], [-0.03, 7.31, 21.13], [2.52, 7.3, 21.28], [3.8, 5.09, 21.13], [6.33, 5.14, 21.13], [5.03, 7.31, 21.13], [0.01, 2.92, 12.39], [5.06, -0.01, 12.28], [2.52, 1.42, 12.29], [3.37, -0.0, 13.39], [0.85, 1.46, 13.35], [3.34, 2.92, 13.24], [1.68, 0.0, 14.68], [4.21, 1.47, 14.66], [1.69, 2.92, 14.65], [2.53, 1.47, 15.89], [-0.01, 2.93, 15.89], [5.06, 0.0, 15.9], [0.84, 1.46, 17.12], [3.36, 2.93, 17.12], [3.37, 0.01, 17.12], [-2.53, 7.3, 12.38], [2.52, 4.41, 12.25], [-0.01, 5.84, 12.27], [0.85, 4.39, 13.32], [-1.69, 5.84, 13.35], [0.84, 7.3, 13.35], [-0.84, 4.38, 14.66], [1.68, 5.84, 14.67], [-0.85, 7.3, 14.66], [-0.01, 5.84, 15.89], [-2.54, 7.3, 15.88], [2.52, 4.38, 15.88], [-1.69, 5.84, 17.12], [0.84, 7.3, 17.12], [0.84, 4.38, 17.12], [2.53, 7.31, 12.41], [7.57, 4.38, 12.27], [5.06, 5.84, 12.27], [5.9, 4.39, 13.35], [3.38, 5.84, 13.34], [5.9, 7.3, 13.35], [4.2, 4.38, 14.66], [6.74, 5.84, 14.67], [4.22, 7.3, 14.67], [5.05, 5.85, 15.9], [2.53, 7.3, 15.9], [7.58, 4.38, 15.9], [3.37, 5.84, 17.12], [5.9, 7.3, 17.12], [5.89, 4.38, 17.12], [1.26, 2.19, 0.31], [2.53, 0.02, 0.31], [5.05, 0.01, 0.27], [3.77, 2.2, 0.31], [2.52, 1.48, 2.37], [1.26, 3.67, 2.36], [-1.27, 3.67, 2.36], [-0.0, 1.48, 2.36], [1.26, 0.75, 4.42], [-0.01, 2.95, 4.41], [2.52, 2.94, 4.41], [3.79, 0.75, 4.42], [2.53, 0.01, 6.48], [1.24, 2.23, 6.45], [3.81, 2.23, 6.45], [5.05, 0.02, 6.48], [1.23, 3.76, 8.52], [-0.08, 1.46, 8.56], [-1.27, 3.67, 8.56], [3.79, 0.71, 10.8], [1.22, 0.72, 10.78], [0.02, 2.91, 10.5], [-1.26, 6.57, 0.31], [-0.0, 4.4, 0.31], [2.52, 4.39, 0.27], [1.25, 6.58, 0.31], [-0.0, 5.86, 2.37], [-1.26, 8.05, 2.36], [-3.8, 8.05, 2.36], [-2.54, 5.85, 2.36], [-1.28, 5.14, 4.42], [-2.52, 7.33, 4.41], [0.0, 7.32, 4.42], [1.26, 5.13, 4.42], [-0.02, 4.42, 6.47], [-1.26, 6.6, 6.49], [1.26, 6.59, 6.49], [2.52, 4.42, 6.46], [-1.26, 8.04, 8.56], [0.0, 5.86, 8.61], [-2.47, 5.84, 8.56], [-3.76, 8.14, 8.52], [0.0, 7.27, 10.66], [1.28, 5.04, 10.66], [-1.26, 5.12, 10.66], [-2.58, 7.29, 10.49], [3.79, 6.57, 0.31], [5.06, 4.4, 0.31], [7.58, 4.39, 0.27], [6.3, 6.58, 0.31], [5.05, 5.86, 2.37], [3.79, 8.05, 2.36], [1.26, 8.05, 2.36], [2.52, 5.85, 2.36], [3.79, 5.13, 4.42], [2.53, 7.32, 4.42], [5.05, 7.32, 4.43], [6.33, 5.14, 4.42], [5.07, 4.42, 6.47], [3.79, 6.59, 6.5], [6.3, 6.6, 6.49], [7.58, 4.4, 6.48], [3.83, 8.01, 8.57], [5.04, 5.86, 8.62], [2.52, 5.86, 8.56], [1.22, 8.02, 8.57], [5.08, 7.28, 10.67], [6.27, 5.07, 10.66], [3.74, 5.07, 10.68], [2.53, 7.28, 10.52], [2.52, 1.57, 8.74]], "top_of_the_easiest_route_A": [[1.69, 2.92, 18.44], [1.68, 0.01, 18.44], [4.21, 1.46, 18.44], [-0.0, 2.92, 19.38], [5.05, 0.01, 19.52], [2.52, 1.47, 19.52], [-0.84, 7.3, 18.44], [-0.85, 4.39, 18.44], [1.68, 5.84, 18.44], [-2.53, 7.3, 19.38], [2.52, 4.38, 19.52], [-0.0, 5.84, 19.52], [4.22, 7.3, 18.44], [4.21, 4.39, 18.44], [6.73, 5.84, 18.44], [2.52, 7.3, 19.38], [7.58, 4.38, 19.52], [5.05, 5.84, 19.52], [-0.0, 2.92, 21.28], [1.27, 0.71, 21.13], [3.8, 0.76, 21.13], [2.5, 2.93, 21.13], [-2.53, 7.3, 21.28], [-1.26, 5.09, 21.13], [1.27, 5.14, 21.13], [-0.03, 7.31, 21.13], [2.52, 7.3, 21.28], [3.8, 5.09, 21.13], [6.33, 5.14, 21.13], [5.03, 7.31, 21.13], [0.01, 2.89, 12.37], [5.08, -0.01, 12.28], [2.52, 1.47, 12.33], [3.38, -0.01, 13.28], [0.83, 1.43, 13.33], [3.38, 2.88, 13.46], [1.68, -0.01, 14.66], [4.21, 1.43, 14.68], [1.67, 2.9, 14.69], [2.52, 1.44, 15.9], [-0.0, 2.9, 15.9], [5.05, -0.01, 15.89], [0.84, 1.45, 17.12], [3.36, 2.91, 17.12], [3.37, -0.01, 17.12], [-2.56, 7.27, 12.38], [2.53, 4.34, 12.36], [-0.02, 5.81, 12.3], [0.82, 4.37, 13.37], [-1.7, 5.81, 13.34], [0.82, 7.28, 13.33], [-0.85, 4.36, 14.67], [1.68, 5.82, 14.67], [-0.85, 7.28, 14.67], [0.0, 5.83, 15.9], [-2.53, 7.29, 15.91], [2.52, 4.37, 15.91], [-1.69, 5.83, 17.12], [0.84, 7.29, 17.12], [0.84, 4.38, 17.12], [2.52, 7.27, 12.38], [7.57, 4.36, 12.29], [5.03, 5.81, 12.29], [5.88, 4.35, 13.32], [3.37, 5.82, 13.37], [5.89, 7.28, 13.33], [4.21, 4.37, 14.68], [6.73, 5.82, 14.66], [4.22, 7.29, 14.66], [5.05, 5.82, 15.89], [2.52, 7.28, 15.88], [7.58, 4.37, 15.89], [3.37, 5.84, 17.12], [5.89, 7.29, 17.12], [5.9, 4.38, 17.12], [1.27, 2.23, 0.3], [2.54, 0.06, 0.3], [5.06, 0.05, 0.26], [3.78, 2.24, 0.3], [2.54, 1.56, 2.35], [1.27, 3.75, 2.33], [-1.27, 3.76, 2.34], [0.01, 1.56, 2.34], [1.28, 0.87, 4.39], [0.01, 3.08, 4.38], [2.54, 3.07, 4.37], [3.8, 0.87, 4.39], [2.55, 0.16, 6.42], [1.27, 2.39, 6.4], [3.83, 2.4, 6.4], [5.05, 0.19, 6.47], [1.2, 3.91, 8.43], [2.56, 1.69, 8.34], [0.05, 1.67, 8.53], [-1.28, 3.93, 8.52], [2.53, 0.74, 10.52], [-0.06, 3.16, 10.47], [-1.26, 6.61, 0.31], [0.01, 4.44, 0.3], [2.53, 4.43, 0.26], [1.25, 6.62, 0.31], [0.0, 5.94, 2.37], [-1.25, 8.13, 2.34], [-3.79, 8.13, 2.33], [-2.53, 5.94, 2.34], [-1.27, 5.26, 4.4], [-2.51, 7.46, 4.38], [0.02, 7.44, 4.41], [1.28, 5.25, 4.4], [-0.02, 4.6, 6.43], [-1.25, 6.78, 6.47], [1.27, 6.74, 6.48], [2.55, 4.56, 6.44], [-1.19, 8.3, 8.53], [-0.03, 6.12, 8.57], [-2.53, 6.06, 8.53], [-3.67, 8.3, 8.43], [0.12, 7.69, 10.59], [1.06, 5.36, 10.6], [-1.36, 5.4, 10.65], [-2.41, 7.56, 10.49], [3.8, 6.61, 0.31], [5.07, 4.44, 0.3], [7.59, 4.43, 0.26], [6.31, 6.62, 0.31], [5.07, 5.94, 2.37], [3.8, 8.12, 2.35], [1.27, 8.13, 2.35], [2.53, 5.93, 2.35], [3.81, 5.25, 4.4], [2.54, 7.42, 4.41], [5.07, 7.44, 4.42], [6.35, 5.26, 4.4], [5.12, 4.6, 6.43], [3.82, 6.74, 6.48], [6.35, 6.78, 6.47], [7.63, 4.57, 6.46], [3.78, 8.26, 8.56], [5.14, 6.13, 8.57], [2.55, 5.99, 8.5], [1.33, 8.27, 8.54], [5.01, 7.7, 10.6], [6.45, 5.38, 10.72], [4.03, 5.39, 10.56], [2.55, 7.23, 10.49], [2.58, 3.21, 10.52]]}, "run_times": ["search for forms and paths on the learned potential PET-MAD, 12 runs (107 to 147 atoms): 2 to 6,841 s each on 8 vCPUs (AMD EPYC, Intel Xeon).", "search for forms and paths on the learned potential PET-MAD, 2 runs (146 to 148 atoms): 1,034 to 6,936 s each on 16 vCPUs (AMD EPYC).", "force constants on the learned potential PET-MAD, from which DFT's optimiser starts, 8 runs (146 to 147 atoms): 42 to 393 s each on 8 vCPUs (AMD EPYC, Intel Xeon).", "r²SCAN relaxations of forms, paths and saddles in the DFT code, 9 runs (146 to 147 atoms): 15 to 107 s each on one H100.", "r²SCAN single point, with a search for lower electronic states, in the DFT code, 12 runs (108 to 147 atoms): 38 to 54 s each on one H100.", "PBEsol stresses of the perfect crystal, for its lattice, in the DFT code (1 atoms): 4 s on 16 vCPUs (AMD EPYC).", "PBEsol single point, with a search for lower electronic states, in the DFT code, 9 runs (107 to 147 atoms): 24 to 32 s each on one H100.", "RPBE stresses of the perfect crystal, for its lattice, in the DFT code (1 atoms): 5 s on 16 vCPUs (AMD EPYC).", "RPBE single point, with a search for lower electronic states, in the DFT code, 9 runs (107 to 147 atoms): 24 to 43 s each on one H100.", "r²SCAN relaxations of forms, paths and saddles in the DFT code, 5 runs (107 to 108 atoms): 200 to 435 s each on 8 vCPUs (AMD EPYC, AMD EPYC 9755).", "r²SCAN single point, with a search for lower electronic states, in the DFT code, 4 runs (107 atoms): 656 to 791 s each on 16 vCPUs (AMD EPYC, Intel Xeon, Intel Xeon 6975P-C)."]}